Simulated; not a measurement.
{"property": "nucleation of a metal on a surface: a small cluster, flat against heaped", "metal": "Ru", "atoms": 5, "substrate": "α-cristobalite SiO₂(101) with 4.9 single silanols per nm²", "series": ["Ru clusters on α-cristobalite SiO₂(101) with 4.9 single silanols per nm², by the number of atoms", "Clusters of 5 atoms on α-cristobalite SiO₂(101) with 4.9 single silanols per nm², by the metal", "Clusters of 5 Ru atoms, by the substrate"], "slab": "The slab was cut from the bulk crystal, with two sheets of tetrahedra. Its lowest layers are held at the bulk's places, and their cut bonds are capped with H. Its top was annealed with the learned potential PET-MAD-S 1.6, and r²SCAN+rVV10 then chose among several forms. Its cell has 112 atoms.", "method": "Plane-wave PAW DFT, with a dipole correction, a 2×2 k-mesh and 0.03 eV of Gaussian smearing, from which the energies are extrapolated to none. r²SCAN+rVV10 (cutoff 570 eV) chose the structures. PBEsol (510 eV) and rev-vdW-DF2 (510 eV) relaxed those again wherever they give a value, with no wider search. All are on r²SCAN+rVV10's lattice. In the DFT code each final energy had a search for lower electronic states with collinear spins, which doesn't try every magnetic order. There is no spin–orbit, zero-point or thermal term, and no vibrations were calculated. The free atom is in each method's lowest state, which needn't be the real atom's.", "search": "The learned potentials PET-MAD-S v1.6.0 and PET-OMat-S v1.0.0 (with D3) and a third one relaxed 526 random, grown and altered starts, and any that split or came within 4.3 Å of its periodic image was dropped. r²SCAN+rVV10 at 450 eV on a 1×1 k-mesh shifted off Γ began to relax 22 of their low structures, and went on with 7, of which 4 had the full settings. A potential also chose some of the relaxations' steps, but every structure here ends on DFT's own forces (at most 0.06 eV/Å, or 0.08 in the other relaxed methods).", "definitions": "A cluster is heaped if an atom sits on top of others, or stands over 1.2 Å above one and clearly further from the slab, so an upright one counts. Any other is called flat, and can be tilted, puckered or even three-dimensional. Either may be a saddle. One under which a bond of the slab has parted counts apart, as reacted. Reactions, alloying and defects weren't searched for. But for their difference, the energies are of the lower of flat and heaped, and a positive binding is a gain.", "known_errors": "This method missed our own marks against measurements. In r²SCAN+rVV10, dimers' binding on metals had a median error of 47% (0.09 eV; always guessing the measured median gives 34%), too strong in 6 of 14, with the right sign in 10 of 11 changes over 0.1 eV. Lone atoms' binding, nearly all on metals, had a median error of 26% (0.53 eV; always guessing the measured median gives 15%), too strong in 21 of 26, with the right sign in 48 of 62 changes over 0.1 eV. Whether the flat cluster of six is the lower gave the observed wetting in 50 of 59 pairs, and wrongly said 'wets' in 9 and 'does not wet' in 0, while guessing that metals alone are wetted gets 50. No nitride, silica or passivated face was among these. A search of twice the effort from another seed, on 25 random pairs of this sort, ended over 0.1 eV lower for 8 of 129 structures and as much higher for 1 (by at most 1.2 eV, or 11% of that one's binding against free atoms). It found 6 forms that the first hadn't, and missed 3. With a denser mesh (and a metal one layer thicker) or a wider sheet, the binding per atom of 12 clusters of four against free atoms moved by at most 0.09 eV (2%). Heaped less flat moved by at most 0.11 eV (10% of its mean size), but for one case whose new search missed the lowest heap, by 2.0 eV.", "doubts": ["Some of these results are doubtful; see the notes after them."], "energies_eV": {"heaped less flat, for the whole cluster (positive if flat is lower)": {"r²SCAN+rVV10": -2.12, "PBEsol": -2.62}, "binding per atom, against lone adatoms": {"r²SCAN+rVV10": 2.58, "PBEsol": 3.11, "rev-vdW-DF2": 3.05}, "binding of the last atom, against a lone adatom": {"r²SCAN+rVV10": 3.59, "PBEsol": 4.4, "rev-vdW-DF2": 4.12}, "energy per atom over the bulk metal": {"r²SCAN+rVV10": 3.33, "PBEsol": 3.41, "rev-vdW-DF2": 3.24}, "binding per atom, against free atoms": {"r²SCAN+rVV10": 3.34, "PBEsol": 4.35, "rev-vdW-DF2": 3.92}, "binding against two clusters, of 3 and 2 atoms": {"r²SCAN+rVV10": 4.41, "PBEsol": 5.89, "rev-vdW-DF2": 5.4}}, "agreement_on_the_sign": {"heaped less flat, for the whole cluster (positive if flat is lower)": "all 2 methods agree", "binding per atom, against lone adatoms": "all 3 methods agree"}, "changes_of_form": ["In rev-vdW-DF2 the flat cluster became heaped."], "reacted_over_the_lowest_intact_in_r²SCAN+rVV10_eV": -1.31, "structures_in_r²SCAN+rVV10": {"surface_cell_ang": [[12.86, 0.0], [-2.05, 12.69]], "flat": {"shape": "planar", "raised_atoms": 0, "distances_between_neighbours_ang": [2.21, 2.25, 2.25, 2.26, 2.27, 3.13, 3.25], "each_atom's_nearest_in_the_slab_ang": ["O 3.43", "O 2.46", "O 2.57, H 2.65", "O 2.32", "O 2.41"], "heights_over_the_clean_slab's_highest_atom_but_H_ang": [1.73, 1.36, 1.75, 1.62, 1.3], "largest_move_of_a_slab_atom_but_H_ang": 0.36, "bader_charge_e": 0.07, "atoms'_Hirshfeld_moments_muB": [-0.1, 1.5, -2.3, 1.4, 1.4], "moment_of_the_cell_muB": 2.0, "highest_filled_and_lowest_empty_level_on_the_mesh_from_the_vacuum_eV": [-4.02, -3.32], "binding_within_the_cluster_lifted_off_and_frozen_eV": 12.93, "binding_of_that_frozen_cluster_to_the_slab_eV": 1.63, "distance_to_its_periodic_image_ang": 7.5, "atoms_from_its_middle_ang": ["Ru -0.27 0.80 0.18", "Ru 1.70 -0.22 -0.19", "Ru -0.91 2.91 0.20", "Ru -1.25 -1.23 0.07", "Ru 0.72 -2.27 -0.25"], "nearest_slab_atoms_ang": ["O -2.97 -1.47 -1.46", "O 0.67 -4.40 -1.36", "O 2.88 1.21 -1.81", "O -0.91 4.50 -1.82", "H 0.03 4.62 -1.59", "H -3.27 -2.40 -1.47", "H 3.83 1.31 -1.59", "H 1.18 -5.16 -1.03", "Si 0.92 -3.88 -2.91", "O 2.26 -2.99 -2.93", "O -1.53 0.18 -2.95", "Si 2.58 0.69 -3.34", "O -0.42 -3.10 -3.34"]}, "heaped": {"shape": "three-dimensional", "raised_atoms": 2, "distances_between_neighbours_ang": [2.24, 2.25, 2.26, 2.3, 2.44, 2.46, 2.48, 2.51, 3.19, 3.2], "each_atom's_nearest_in_the_slab_ang": ["O 2.31, O 2.44", "O 4.27", "O 2.25", "O 4.23", "O 2.24"], "heights_over_the_clean_slab's_highest_atom_but_H_ang": [0.88, 2.96, 1.15, 2.97, 1.17], "largest_move_of_a_slab_atom_but_H_ang": 0.69, "bader_charge_e": 0.03, "atoms'_Hirshfeld_moments_muB": [0.3, -1.1, 0.5, -1.6, -0.2], "moment_of_the_cell_muB": -2.0, "highest_filled_and_lowest_empty_level_on_the_mesh_from_the_vacuum_eV": [-3.46, -2.84], "binding_within_the_cluster_lifted_off_and_frozen_eV": 14.38, "binding_of_that_frozen_cluster_to_the_slab_eV": 2.29, "distance_to_its_periodic_image_ang": 10.4, "atoms_from_its_middle_ang": ["Ru -0.74 -0.91 -0.95", "Ru -1.13 0.40 1.13", "Ru -0.29 1.47 -0.67", "Ru 0.64 -0.99 1.14", "Ru 1.51 0.04 -0.65"], "nearest_slab_atoms_ang": ["O 3.18 -0.13 -2.14", "O -0.72 3.08 -2.17", "O -1.14 -1.19 -3.21", "O -2.34 -2.62 -1.63", "H 4.10 0.03 -1.85", "H 2.19 2.75 -1.38", "H -0.64 4.03 -2.02", "Si -2.41 -2.20 -3.20", "H -3.03 -3.12 -1.18", "Si -0.91 2.46 -3.69", "O 0.03 1.17 -3.91", "Si -0.07 -0.41 -4.16"]}, "reacted": {"shape": "three-dimensional", "distances_between_neighbours_ang": [2.24, 2.25, 2.28, 2.3, 2.42, 2.51, 2.54, 2.58, 3.18, 3.23], "each_atom's_nearest_in_the_slab_ang": ["H 2.64, H 2.97", "O 2.43", "O 2.02", "H 1.77", "H 1.77, O 2.34, O 2.39"], "heights_over_the_clean_slab's_highest_atom_but_H_ang": [2.7, 0.81, 1.09, 3.09, 0.98], "slab_bonds_parted": {"H–O": 1}, "largest_move_of_a_slab_atom_but_H_ang": 0.39, "bader_charge_e": 0.93, "atoms'_Hirshfeld_moments_muB": [-0.8, -0.2, 0.9, 0.6, -0.4], "moment_of_the_cell_muB": 0.0, "highest_filled_and_lowest_empty_level_on_the_mesh_from_the_vacuum_eV": [-3.92, -3.14], "distance_to_its_periodic_image_ang": 10.4, "atoms_from_its_middle_ang": ["Ru 0.33 -1.29 0.97", "Ru -0.84 -1.10 -0.92", "Ru -0.95 1.13 -0.64", "Ru 0.14 0.97 1.35", "Ru 1.32 0.29 -0.76"], "nearest_slab_atoms_ang": ["H 1.83 0.89 0.83", "O -1.50 2.28 -2.21", "H 2.20 -1.72 -1.29", "O 2.62 -1.20 -2.01", "O 2.26 2.28 -1.69", "O -1.68 -2.11 -2.97", "H 2.00 2.81 -0.92", "Si -1.49 1.53 -3.62", "O -0.56 0.19 -3.76", "Si -0.66 -1.39 -4.05"]}}, "lone_adatom": {"binding_against_the_free_atom_eV": {"r²SCAN+rVV10": 0.76, "PBEsol": 1.25, "rev-vdW-DF2": 0.87}, "in_r²SCAN+rVV10": {"each_atom's_nearest_in_the_slab_ang": ["H 2.09, O 2.15, O 2.22"], "heights_over_the_clean_slab's_highest_atom_but_H_ang": [0.31], "largest_move_of_a_slab_atom_but_H_ang": 0.51, "bader_charge_e": 0.16, "atoms'_Hirshfeld_moments_muB": [1.9], "moment_of_the_cell_muB": 2.0, "highest_filled_and_lowest_empty_level_on_the_mesh_from_the_vacuum_eV": [-3.61, -1.99]}}, "free_atom's_unpaired_electrons": {"r²SCAN+rVV10": 4.0, "PBEsol": 4.0, "rev-vdW-DF2": 4.0, "HSE06+D3(BJ)": 4.0}, "bulk_metal_cohesive_energy_eV": {"r²SCAN+rVV10": 6.67, "PBEsol": 7.77, "rev-vdW-DF2": 7.16}, "clean_slab_in_r²SCAN+rVV10": {"band_edges_from_the_vacuum_on_a_2x2_mesh_through_Gamma_eV": [-8.31, -1.59]}, "other_runs": "Those of the lone adatom, the clean slab and the other references are in this pair's record of two atoms, and each smaller cluster's in its own.", "notes_on_the_results": {"doubts": ["Under the lone adatom, a slab atom over 4.5 Å away moved by 1.4 Å, so its energy may include a change of the surface itself.", "Under the flat cluster, a slab atom over 4.5 Å away moved by 1.5 Å, so its energy may include a change of the surface itself.", "Under the heaped cluster, a slab atom over 4.5 Å away moved by 1.5 Å, so its energy may include a change of the surface itself.", "With 1, 2, 3, 4 and 5 Ru a reacted structure lies lower in r²SCAN+rVV10, so the intact ones that the energies use are only metastable.", "The program questioned the state or energy of the flat cluster in r²SCAN+rVV10 (unconfirmed_state)."]}, "run_times": ["relaxations with a learned potential, and not DFT, 4 runs (117 atoms): 2 to 35 s each on one shared H100.", "search for a cluster's structures on the learned potential PET-MAD-S v1.6.0 (117 atoms): 2,565 s on 8 vCPUs (AMD EPYC).", "search for a cluster's structures on the learned potential PET-OMat-S v1.0.0 (117 atoms): 2,076 s on 8 vCPUs (AMD EPYC).", "r²SCAN+rVV10 points of a first look at a cluster (first steps chosen on PET-MAD-S v1.6.0, corrected to them), in the DFT code, 9 runs (117 atoms): 509 to 763 s each on 8 vCPUs (AMD EPYC).", "r²SCAN+rVV10 points of a first look at a cluster (first steps chosen on PET-OMat-S v1.0.0, corrected to them), in the DFT code, 6 runs (117 atoms): 590 to 1,003 s each on 8 vCPUs (AMD EPYC).", "r²SCAN+rVV10 points of a first look at a cluster, in the DFT code, 7 runs (117 atoms): 376 to 783 s each on 8 vCPUs (AMD EPYC).", "r²SCAN+rVV10 points that relax a cluster (first steps chosen on PET-MAD-S v1.6.0, corrected to them), in the DFT code, 3 runs (117 atoms): 468 to 1,814 s each on 8 vCPUs (AMD EPYC).", "r²SCAN+rVV10 points that relax a cluster, in the DFT code, 4 runs (117 atoms): 429 to 556 s each on 8 vCPUs (AMD EPYC).", "r²SCAN+rVV10 points that relax a cluster, with the search for lower states (first steps chosen on PET-MAD-S v1.6.0, corrected to them), in the DFT code (117 atoms): 2,307 s on 16 vCPUs (AMD EPYC).", "r²SCAN+rVV10 points that relax a cluster, with the search for lower states, in the DFT code, 3 runs (117 atoms): 694 to 4,425 s each on 16 vCPUs (AMD EPYC).", "PBEsol points that relax a cluster, with the search for lower states (first steps chosen on PET-MAD-S v1.6.0, corrected to them), in the DFT code (117 atoms): 1,387 s on 16 vCPUs (AMD EPYC).", "PBEsol points that relax a cluster, with the search for lower states, in the DFT code, 2 runs (117 atoms): 321 to 930 s each on 16 vCPUs (AMD EPYC).", "rev-vdW-DF2 points that relax a cluster, with the search for lower states (first steps chosen on PET-MAD-S v1.6.0, corrected to them), in the DFT code (117 atoms): 1,555 s on 16 vCPUs (AMD EPYC).", "rev-vdW-DF2 points that relax a cluster, with the search for lower states, in the DFT code, 3 runs (117 atoms): 958 to 1,795 s each on 16 vCPUs (AMD EPYC).", "r²SCAN+rVV10 single points of a cluster lifted off its slab, with the search for lower states, in the DFT code, 2 runs (5 atoms): 622 to 642 s each on 8 vCPUs (AMD EPYC, Intel Xeon)."]}